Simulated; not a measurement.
{"series": "Ordered monolayers: R = 1H,1H,2H,2H-perfluorodecyl; Si–H* + R–CH=CH₂ → Si–CH₂CH₂R*", "what_changes": "the face", "about": "These values are gathered from the members' own records, and the series may have further members that aren't given here. A pair of members is compared in the methods that have both. The methods disagree on it if two put it in opposite orders, each by more than any stated margin, and it's otherwise too close to tell if one is within that margin. Signs are counted likewise. A percentage is null where the mean size is within the margin. Agreement between methods doesn't show that they're right.", "quantities": [{"quantity": "the energy of the equation, per molecule, in eV", "methods_and_checks": ["Plane-wave PAW DFT in VASP 6.6.1, at 0 K with no vibrations. rev-vdW-DF2 relaxed the structures, and r²SCAN+rVV10, optB88-vdW and BEEF-vdW are single points on those. Each member's value is that of its density nearest to close packing, of up to three, leaving out any so crowded that a sparser layer is over 0.1 eV lower per molecule and lower even per area, and if possible any with an unbound molecule. Its note gives that density, which also moves its values. These calculations missed our marks against measured monolayers, as their changes of work function are off by 69 to 87%, mostly too negative, and their energies are unchecked. A second, harder search of 55 random layers found a packing over 0.1 eV lower for 3 of them, by up to 0.3 eV (16%). It moved their changes of work function, which depend strongly on the packing, by about 0.14 eV (12%) on average, and by up to 1.6 eV."], "members": [{"member": "Si(100)-(2×1), with one H on each dimer atom", "note": "At 2.26 molecules per nm².", "rev-vdW-DF2": -2.09, "r²SCAN+rVV10": -2.29, "optB88-vdW": -2.54, "BEEF-vdW": -2.08}, {"member": "Si(110), with one H on each top Si atom", "note": "At 2.39 molecules per nm².", "rev-vdW-DF2": -2.05, "r²SCAN+rVV10": -2.23, "optB88-vdW": -2.52, "BEEF-vdW": -1.99}, {"member": "Si(111), with one H on each top Si atom", "note": "At 2.61 molecules per nm².", "rev-vdW-DF2": -2.03, "r²SCAN+rVV10": -2.17, "optB88-vdW": -2.47, "BEEF-vdW": -2.03}], "agreement": {"margin": 0.1, "all methods": {"on_each_member's_sign": {"agree": 3, "disagree": 0}, "on_each_pair's_order": {"agree": 0, "disagree": 0, "too_close_to_tell": 3}}, "r²SCAN+rVV10 against rev-vdW-DF2": {"on_each_member's_sign": {"agree": 3, "disagree": 0}, "on_each_pair's_order": {"agree": 0, "disagree": 0, "too_close_to_tell": 3}, "mean_difference": -0.173, "mean_absolute_difference_as_percent_of_the_mean_size": 8.4, "mean_absolute_difference_in_changes_between_members_as_percent_of_their_mean_size": null}, "optB88-vdW against rev-vdW-DF2": {"on_each_member's_sign": {"agree": 3, "disagree": 0}, "on_each_pair's_order": {"agree": 0, "disagree": 0, "too_close_to_tell": 3}, "mean_difference": -0.453, "mean_absolute_difference_as_percent_of_the_mean_size": 22.0, "mean_absolute_difference_in_changes_between_members_as_percent_of_their_mean_size": null}, "BEEF-vdW against rev-vdW-DF2": {"on_each_member's_sign": {"agree": 3, "disagree": 0}, "on_each_pair's_order": {"agree": 0, "disagree": 0, "too_close_to_tell": 3}, "mean_difference": 0.0233, "mean_absolute_difference_as_percent_of_the_mean_size": 1.1, "mean_absolute_difference_in_changes_between_members_as_percent_of_their_mean_size": null}}}, {"quantity": "the change of work function, in eV", "methods_and_checks": ["Plane-wave PAW DFT in VASP 6.6.1, at 0 K with no vibrations. rev-vdW-DF2 relaxed the structures, and r²SCAN+rVV10, optB88-vdW and BEEF-vdW are single points on those. Each member's value is that of its density nearest to close packing, of up to three, leaving out any so crowded that a sparser layer is over 0.1 eV lower per molecule and lower even per area, and if possible any with an unbound molecule. Its note gives that density, which also moves its values. These calculations missed our marks against measured monolayers, as their changes of work function are off by 69 to 87%, mostly too negative, and their energies are unchecked. A second, harder search of 55 random layers found a packing over 0.1 eV lower for 3 of them, by up to 0.3 eV (16%). It moved their changes of work function, which depend strongly on the packing, by about 0.14 eV (12%) on average, and by up to 1.6 eV."], "members": [{"member": "Si(100)-(2×1), with one H on each dimer atom", "note": "At 2.26 molecules per nm².", "rev-vdW-DF2": -0.07, "r²SCAN+rVV10": -0.06, "optB88-vdW": -0.07, "BEEF-vdW": -0.08}, {"member": "Si(110), with one H on each top Si atom", "note": "At 2.39 molecules per nm².", "rev-vdW-DF2": -0.24, "r²SCAN+rVV10": -0.22, "optB88-vdW": -0.24, "BEEF-vdW": -0.23}, {"member": "Si(111), with one H on each top Si atom", "note": "At 2.61 molecules per nm².", "rev-vdW-DF2": 0.52, "r²SCAN+rVV10": 0.54, "optB88-vdW": 0.53, "BEEF-vdW": 0.53}], "agreement": {"margin": 0.3, "all methods": {"on_each_member's_sign": {"agree": 1, "disagree": 0, "too_close_to_tell": 2}, "on_each_pair's_order": {"agree": 2, "disagree": 0, "too_close_to_tell": 1}}, "r²SCAN+rVV10 against rev-vdW-DF2": {"on_each_member's_sign": {"agree": 1, "disagree": 0, "too_close_to_tell": 2}, "on_each_pair's_order": {"agree": 2, "disagree": 0, "too_close_to_tell": 1}, "mean_difference": 0.0167, "mean_absolute_difference_as_percent_of_the_mean_size": null, "mean_absolute_difference_in_changes_between_members_as_percent_of_their_mean_size": 1.3}, "optB88-vdW against rev-vdW-DF2": {"on_each_member's_sign": {"agree": 1, "disagree": 0, "too_close_to_tell": 2}, "on_each_pair's_order": {"agree": 2, "disagree": 0, "too_close_to_tell": 1}, "mean_difference": 0.00333, "mean_absolute_difference_as_percent_of_the_mean_size": null, "mean_absolute_difference_in_changes_between_members_as_percent_of_their_mean_size": 1.3}, "BEEF-vdW against rev-vdW-DF2": {"on_each_member's_sign": {"agree": 1, "disagree": 0, "too_close_to_tell": 2}, "on_each_pair's_order": {"agree": 2, "disagree": 0, "too_close_to_tell": 1}, "mean_difference": 0.00333, "mean_absolute_difference_as_percent_of_the_mean_size": null, "mean_absolute_difference_in_changes_between_members_as_percent_of_their_mean_size": 2.6}}}]}